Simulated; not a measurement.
{"property": "ideal shear strength", "host": "Ni", "host_structure": "fcc", "load": "shear on (1 1 1) along [1 -1 0]", "series": ["Ideal strengths of fcc Ni", "The ideal strength of fcc crystals in shear on (1 1 1) along [1 -1 0]"], "definition": "The crystal's (1 1 1) planes, whose normal is z, are sheared evenly towards [1 -1 0], which is x, with its atoms and the other five stresses relaxed. The ideal strength is the first peak of the true stress against the engineering strain, along a path that keeps the cell's periodicity and the symmetry that the load leaves. It is an upper bound for a crystal with no defects, and real ones usually fail far below it.", "method": "PBEsol, r²SCAN and RPBE each relaxed the crystal and followed its own path, in VASP 6.6.1 (a patched build), in a cell of 1 atom with 27,000 k-points and Methfessel–Paxton smearing of 0.16 eV. All values are from plane waves to 600 eV and the PAW dataset Ni_sv_GW. Stresses were corrected for the basis's Pulay stress. An optimiser of ours relaxed whatever the load's symmetry leaves free, until what was left should change the stress by about 1% or 0.02 GPa, though a point, even the peak, can be some 6% high where the crystal is about to give way. The highest point was then nudged, within that symmetry, and relaxed again more tightly. A fall of under 2% or 0.12 GPa isn't counted as a peak. The peak is the highest calculated point, so its strain can be off by half a step, and its stress can be about 2% low. The runs had collinear spin, from a ferromagnetic start. PBEsol's path was tested near its highest stress, and further back if it was unstable there. The test took the phonons by finite displacements (Phonopy), at the 32 wavevectors of a supercell of 32 atoms with 250 k-points, and long waves in every direction from the elastic constants under that stress. It misses instabilities at other wavevectors, and any that has healed by that strain. Wavevectors are in the conventional cell's reciprocal vectors. There is no spin–orbit coupling, zero-point motion or temperature.", "known_errors": "On the cases calculated so far, the main method missed its check against published measurements, most of them taken from abstracts or at second hand: a crystal's lowest limit in shear differed from the stress at an indenter's first pop-in by 38% (1.9 GPa) at the median of 22 crystals, and was the higher in 12, and the order was right in 83% of the pairs whose measurements differ by over 30%. In a sample of cases, a finer k-mesh with less smearing moved most peaks by under 1%, but several metals' by up to 7%. Where a curve pauses, the mesh can also decide whether that pause counts as the first peak, and so change the value severalfold. Single points in a second code, our DFT code, on the same structures gave most peak stresses within 2%, and all over 1 GPa within 6%. A metal's first slope is less certain than its peak. r²SCAN overstates ferromagnetic metals' moments, so PBEsol is the main method here.", "peak_stress_GPa": {"PBEsol": 7.22, "r2SCAN": 7.46, "RPBE": 5.84}, "agreement": "The methods span 1.62 GPa, or 24% of their mean size.", "strain_at_the_peak_percent": {"PBEsol": 14.0, "r2SCAN": 14.0, "RPBE": 14.0}, "how_the_path_ends": {"PBEsol, r2SCAN and RPBE": "The stress passes through a smooth peak."}, "earlier_instability": "In PBEsol no tested phonon or long wave is clearly unstable at a strain of 12.2%, where the stress is 99% of its highest.", "peak_stress_over_modulus_under_this_load_PBEsol": 0.086, "unstrained_crystal": {"space_group": "Fm-3m (225)", "conventional_cell_to_which_the_indices_refer": {"PBEsol": {"a_ang": 3.465}, "r2SCAN": {"a_ang": 3.476}, "RPBE": {"a_ang": 3.554}}, "modulus_under_this_load_from_the_elastic_constants_PBEsol_GPa": 84, "the_same_from_a_parabola_through_the_path's_first_three_points_PBEsol_GPa": 85, "structure_PBEsol": {"cell_ang": [[-1.225, -0.707, 2.0], [1.225, -0.707, 2.0], [0.0, 1.415, 2.0]], "atoms_ang": ["Ni 0.000 0.000 0.000"]}}, "path_PBEsol": {"columns": ["strain_percent", "stress_GPa", "energy_meV_per_atom", "volume_change_percent", "strain_along_z_percent", "the_Ni–Ni_bond_that_stretches_most_ang", "moment_muB_per_cell"], "rows": ["0.0 | 0.0 | 0.0 | 0.0 | 0.0 | 2.45 | 0.62", "1.4 | 1.18 | 0.5 | 0.0 | 0.0 | 2.463 | 0.62", "3.5 | 2.88 | 3.4 | 0.1 | 0.1 | 2.485 | 0.62", "7.0 | 5.23 | 12.8 | 0.2 | 0.3 | 2.526 | 0.62", "10.5 | 6.75 | 26.7 | 0.3 | 0.7 | 2.574 | 0.62", "12.2 | 7.13 | 34.7 | 0.5 | 0.9 | 2.601 | 0.61", "14.0 | 7.22 | 43.0 | 0.6 | 1.2 | 2.629 | 0.61", "15.8 | 7.02 | 51.2 | 0.7 | 1.5 | 2.658 | 0.61", "17.5 | 6.55 | 59.0 | 0.8 | 1.7 | 2.688 | 0.6"]}, "tests_of_stability_PBEsol": {"columns": ["strain_percent", "lowest_phonon", "stiffness_of_the_softest_long_wave_GPa"], "rows": ["12.2 | 2.12 THz at q = (0.5, 0.5, 0.5) | 10.3"]}, "path_r2SCAN_strain_percent_and_stress_GPa": "0.0 0.0; 1.4 1.23; 3.5 2.94; 7.0 5.42; 10.5 7.05; 12.2 7.42; 14.0 7.46; 15.8 7.2; 17.5 6.72", "path_RPBE_strain_percent_and_stress_GPa": "0.0 0.0; 1.4 0.96; 3.5 2.36; 7.0 4.3; 10.5 5.53; 12.2 5.82; 14.0 5.84; 15.8 5.66; 17.5 5.26", "at_the_highest_stress_PBEsol": {"space_group": "P-1 (2)", "stresses_xx_yy_zz_yz_xz_xy_GPa_tension_positive": [0.01, 0.01, 0.02, 0.0, 7.22, 0.0], "bonds_in_the_cell_with_their_lengths_unstrained_and_here_ang": ["1 Ni–Ni: 2.45 to 2.63", "1 Ni–Ni: 2.45 to 2.49", "1 Ni–Ni: 2.45 to 2.44", "1 Ni–Ni: 2.45 to 2.42", "1 Ni–Ni: 2.45 to 2.41", "1 Ni–Ni: 2.45 to 2.38"], "structure": {"cell_ang": [[-0.958, -0.812, 2.025], [1.467, -0.812, 2.025], [0.331, 1.318, 2.025]], "atoms_ang": ["Ni 0.000 0.000 0.000"]}}, "run_times": ["PBEsol relaxation of the crystal, in VASP (1 atoms): 154 s on 16 vCPUs (AMD EPYC).", "PBEsol relaxations along the path, in VASP, 9 runs (1 atoms): 1,482 to 4,826 s each on 16 vCPUs (AMD EPYC, Intel Xeon).", "PBEsol phonons and stiffness of the unstrained crystal, in VASP (32 atoms): 4,421 s on 32 vCPUs (AMD EPYC).", "PBEsol phonons and stiffness of the strained crystal, in VASP (32 atoms): 34,179 s on 32 vCPUs (AMD EPYC).", "r²SCAN relaxation of the crystal, in VASP (1 atoms): 160 s on 16 vCPUs (AMD EPYC).", "r²SCAN relaxations along the path, in VASP, 9 runs (1 atoms): 3,329 to 9,580 s each on 16 vCPUs (AMD EPYC).", "RPBE relaxation of the crystal, in VASP (1 atoms): 72 s on 16 vCPUs (AMD EPYC).", "RPBE relaxations along the path, in VASP, 9 runs (1 atoms): 1,764 to 10,612 s each on 16 vCPUs (AMD EPYC, Intel Xeon)."]}